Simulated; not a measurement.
{"reaction": "MoI4 + CH3OH → Mo(CH3O)I3 + HI", "what": "Protolysis in the gas: the CH3O of CH3OH takes the place of I on Mo, and that leaves with its H.", "about": "One reaction of two uncharged molecules in the gas. The first is a precursor for atomic layer or chemical vapour deposition, a fragment of one or the product of its earlier exchanges, and the other a co-reactant, etchant, by-product or radical that it may meet. Such reactions run where doses overlap, and are only analogues of those on a surface. The reaction was listed by rule, so the same pair may react faster in another way, and its molecules may never have been made. Each is taken as a monomer, though some, such as BH3 and many of Al's, dimerise. Formulas show which atoms are joined, and no multiple bonds.", "method": {"program": "PySCF 2.15.1, in Gaussian basis sets with density fitting. Elements beyond Kr have scalar-relativistic core potentials, and lighter ones no relativity.", "search": "The learned potential OrbMol-v2 searched each molecule's shapes, conformers and spins. It sought the path from random guesses with the bonds half made, and by drawing the free molecules together, and followed each saddle down on both sides. Isomers of one complex are taken to interconvert freely.", "structures": "The lowest few forms of each molecule and the lowest path's saddles were relaxed in ωB97X-D3(BJ), in def2-TZVP with def2-SVP on C and H. So were that path's intermediates, and the reactants' complex and the deepest one where the potential binds them by over 34 kJ/mol, in one whole spin. That functional also gave the harmonic vibrations (by finite differences), the dipoles, the Mayer bond orders and the Hirshfeld charges, whose free atoms are spherical, spin-restricted Hartree–Fock ones.", "energies": "Single points on those structures in def2-TZVPD, with no counterpoise correction. ωB97M-V is the main method, and each molecule has the spin that is lowest in it. Open shells are unrestricted, and so is a singlet saddle, pair's complex or molecule with a partly filled d shell, where ωB97X-D3(BJ) finds that lower. Those states were tested for stability only in that functional, from which the others start. The d⁰ molecules of Cr, Ru and Os were tested too, unless a doubt says otherwise, but are taken as open shells only where all four functionals prefer that by 8 kJ/mol or more, since exact exchange favours it. Other singlet molecules are restricted and untested. r²SCAN has no exact exchange, and usually puts barriers too low. Spin–orbit coupling is left out, but for the levels of free O, OH and halogen atoms, which are from separate first-order PBE0 runs in our DFT code.", "CCSD(T)": "On restricted Hartree–Fock orbitals with a frozen core, in def2-TZVPP, plus MP2's change on going to def2-QZVPP. It isn't extrapolated to a complete basis. Transition metals' outer s and p shells, and the d shells of Ga to Br and In to I, are correlated in these valence bases with no counterpoise correction, which overbinds their saddles and complexes (by up to 26 kJ/mol, or 39%, in a few tests in MP2).", "thermal_terms": "Ideal gases at 1 bar, of rigid rotors with unscaled harmonic vibrations, each in one conformer. The entropy of modes under about 100 cm⁻¹ is damped by Grimme's formula. All the methods share these terms.", "rates": "Transition-state theory from the free reactants over each saddle, with Eckart's tunnelling. That is in series with their meeting, as hard spheres 5 Å across, and with the products' parting, by detailed balance with such a meeting (or for a single product, with its falling apart at kT/h). They're forward rates, in the limit of high pressure, with any complex in a steady state. An error of 10 kJ/mol changes one eightfold at 300 °C. The shared entropies' error can be tenfold too, and isn't in the spread."}, "known_errors": ["Against measurements on small molecules, ωB97M-V missed three of our five marks. Its reaction enthalpies are off by 7 kJ/mol on average (8%) in 27 cases with no transition metal, which passed, and by 20 (24%) in 14 with one, which missed. Its 16 rates of abstraction are off threefold on average, which passed. Its 12 other rates are off twentyfold, and their changes between like cases by 106%, which missed. The worst are its only two of transition metals: Ti(NMe2)4 with NH3 is ten million times too slow, for no known reason, and Fe(CO)4 with H2, which changes spin, 20,000 times too fast. Its 20 activation energies are off by 7 kJ/mol (42%), which missed. In that order CCSD(T), which lacks that Ti case, is off by 6%, 16%, elevenfold, eightfold and 21%. Four more cases have no calculated rate. Nearly all the rates are of silanes and germanes, and none is of Mo, W, Ru, Rh or Ir, nor of an exchange between centres, a silylation, an addition to an oxo or a transfer of O.", "In 47 random cases with a rate, most of them small, a separate search from other random starts gave one over ten times higher in 1 (2%), by 300,000 times, and over ten times lower in 2.", "DFT refines only the potential's lowest saddle for a stage, unless that fails. "], "molecules": {"MoI4": {"spin": "triplet", "other_spins_over_it_kJ_mol": {"singlet, as one determinant that mixes spins (⟨S²⟩ is 1.01 in ωB97M-V), so the pure spin's gap can be twice this": {"ωB97M-V": 33.4, "PW6B95-D3(BJ)": 30.6, "PBE0-D3(BJ)": 33.5, "r²SCAN-D4": 39.8}}, "reacting_bonds": ["Mo–I 2.53 Å, order 1.28"], "charges_e": ["Mo +0.34"], "dipole_D": 0.0, "symmetry_number": 12}, "CH3OH": {"spin": "singlet", "reacting_bonds": ["H–O 0.96 Å, order 0.98"], "dipole_D": 1.78, "symmetry_number": 1}, "Mo(CH3O)I3": {"spin": "triplet", "other_spins_over_it_kJ_mol": {"singlet, as one determinant that mixes spins (⟨S²⟩ is 1.00 in ωB97M-V), so the pure spin's gap can be twice this": {"ωB97M-V": 32.7, "PW6B95-D3(BJ)": 29.5, "PBE0-D3(BJ)": 32.2, "r²SCAN-D4": 37.6}}, "reacting_bonds": ["Mo–O 1.82 Å, order 1.06"], "charges_e": ["Mo +0.48"], "dipole_D": 3.1, "symmetry_number": 1}, "HI": {"spin": "singlet", "reacting_bonds": ["H–I 1.61 Å, order 0.99"], "dipole_D": 0.51, "symmetry_number": 1}}, "reaction_enthalpy_at_298_K_kJ_mol": {"ωB97M-V": 12.4, "PW6B95-D3(BJ)": 31.6, "PBE0-D3(BJ)": 29.7, "r²SCAN-D4": 20.2, "CCSD(T)": 29.3, "range": "19.2 kJ/mol, 78% of their mean size", "signs": "agree"}, "of_which_zero_point_kJ_mol": -13.1, "reaction_entropy_at_298_K_J_mol_K": 16.0, "ωB97M-V_reaction_free_energy_at_1_bar_kJ_mol": {"100 °C": 6.7, "200 °C": 5.3, "300 °C": 3.8, "400 °C": 2.2}, "paths": [{"whole_spin": "triplet", "tries": 240, "path": "The lowest found. A lower one may exist.", "stages": [{"saddle_between": "the reactants' complex and the products' complex, by descents in DFT", "imaginary_mode_cm-1": "780i", "enthalpy_over_the_free_reactants_at_298_K_kJ_mol": {"ωB97M-V": 21.0, "PW6B95-D3(BJ)": 31.8, "PBE0-D3(BJ)": 25.2, "r²SCAN-D4": 24.2, "range": "10.8 kJ/mol, 42% of their mean size", "signs": "agree"}, "of_which_zero_point_kJ_mol": -11.9, "entropy_at_298_K_J_mol_K": -154.4, "parting": ["Mo–I 2.90 Å, order 0.57", "H–O 1.45 Å, order 0.17"], "forming": ["Mo–O 1.92 Å, order 0.77", "H–I 1.73 Å, order 0.73"], "charge_on_the_first_reactants_atoms_e": -0.02, "spin_on_them": 1.95, "structure_Å": "Mo 0.00 0.00 0.00; I -2.23 1.19 -0.39; I 0.29 -1.11 2.28; I 1.21 2.45 0.97; I -0.67 -2.18 -1.25; C 2.11 -0.29 -2.23; H 2.99 0.30 -2.55; H 2.43 -1.30 -1.94; H 1.39 -0.35 -3.05; O 1.52 0.38 -1.11; H 1.86 1.59 -0.39"}], "lowest_complexes_found": [{"what": "the reactants' complex", "enthalpy_over_the_free_reactants_at_298_K_kJ_mol": {"ωB97M-V": -64.0, "PW6B95-D3(BJ)": -55.0, "PBE0-D3(BJ)": -55.0, "r²SCAN-D4": -49.6, "range": "14.4 kJ/mol, 26% of their mean size", "signs": "agree"}, "entropy_at_298_K_J_mol_K": -142.7, "parting": ["Mo–I 2.58 Å, order 1.15", "H–O 0.97 Å, order 0.93"], "forming": ["Mo–O 2.28 Å, order 0.27", "H–I 2.83 Å, order 0.03"], "charge_on_the_first_reactants_atoms_e": -0.16, "spin_on_them": 1.96}]}], "rates": {"°C": [100, 200, 300, 400], "log10_rate_constant_cm3_per_molecule_and_s": {"ωB97M-V": [-17.3, -16.5, -16.0, -15.6], "PW6B95-D3(BJ)": [-18.8, -17.8, -17.0, -16.5], "PBE0-D3(BJ)": [-18.0, -17.1, -16.5, -16.0], "r²SCAN-D4": [-17.7, -16.9, -16.3, -15.8], "range": [1.5, 1.3, 1.0, 0.9]}, "ωB97M-V_log10_chance_per_collision": [-7.9, -7.2, -6.7, -6.3], "ωB97M-V_limited_at_300_°C_by": "a saddle", "ωB97M-V_tunnelling_factor_at_the_highest_saddle": [1.5, 1.3, 1.2, 1.2]}, "run_times": ["search over shapes, conformers and spins, with the learned potential OrbMol-v2, 4 runs (2 to 9 atoms): 7 to 28 s each on 4 vCPUs (AMD EPYC, Intel Xeon).", "ωB97X-D3(BJ) relaxations and vibrations, and single points in four functionals, in PySCF (5 atoms): 7,653 s on 16 vCPUs (AMD EPYC).", "ωB97X-D3(BJ) relaxations and vibrations, and single points in four functionals, in PySCF, 2 runs (2 to 6 atoms): 11 to 31 s each on 4 vCPUs (AMD EPYC).", "ωB97X-D3(BJ) relaxations and vibrations, and single points in four functionals, in PySCF (9 atoms): 4,056 s on 8 vCPUs (AMD EPYC).", "search for a reaction's path, with the learned potential OrbMol-v2, 2 runs (11 atoms): 310 to 485 s each on 16 vCPUs (AMD EPYC).", "ωB97X-D3(BJ) saddle search and vibrations, and single points in four functionals, in PySCF (11 atoms): 3,876 s on 16 vCPUs (AMD EPYC).", "ωB97X-D3(BJ) relaxation of a complex, its vibrations, and single points in four functionals, in PySCF (11 atoms): 1,402 s on 16 vCPUs (AMD EPYC).", "CCSD(T) in a triple-zeta basis, and MP2 in that and a quadruple-zeta one, in PySCF, 2 runs (5 to 9 atoms): 5,067 to 22,724 s each on 32 vCPUs (AMD EPYC).", "CCSD(T) in a triple-zeta basis, and MP2 in that and a quadruple-zeta one, in PySCF, 2 runs (2 to 6 atoms): 5 to 21 s each on 4 vCPUs (AMD EPYC)."]}